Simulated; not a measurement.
{"formula": "BaPd2Si2", "space_group": "C2/c", "property": "orbital make-up of the electronic states", "method": {"name": "r²SCAN, with Löwdin's projections of the states", "program": "our DFT code", "known_error": "In our tests on 61 crystals, our DFT code and VASP agreed within 0.05 eV on a centre and 1 point on a share nine times in ten, but another choice of orbitals often changes a share by 10 to 60% of itself, and typically moves a centre by 0.1 eV, or by 0.3 for an early metal's d and 0.7 for a metal's p."}, "notes": ["Our DFT code projects the states on free atoms' orbitals, made orthogonal by Löwdin's method, and our own script averages over energy, so counts and shares are approximate.", "A shell's centre is the mean energy of the middle 80% of its filled states, over all its element's atoms, and its marks are the means around their 10% and 90% points. Its count includes its share of the bonds, so a formally empty shell has one too.", "Energies are from the Fermi level, and states are counted down to −12 eV, or −17 for Ba 5p and Si 3p. A shell may have gaps between its marks, so its centre is a mean and needn't be a level. Weight in a distant band can pull a mark far out, and the centre too.", "Densities of states are of both spins, and are converged to about 5%, except beside narrow peaks and in dips. Those at the Fermi level are averaged over about 0.1 eV, so beside a steep edge they take in its tail.", "The rest of the states lies in shells that aren't named, such as most elements' outer s, or in no orbital, as between the atoms. Most metals' empty p shells aren't projected on, so their neighbours' counts and shares take in part of that weight.", "The empty d shell of Ba is projected on for the shares, and not for the counts.", "The d shell of Ba is wide enough to take in part of the neighbours' states, so its weight at the Fermi level can be too high.", "These states are calculated without spin–orbit coupling, which would split Ba 5p."], "values": {"filled_shells": {"Ba 5p": {"electrons_per_atom": 6.0, "centre_eV": -13.66, "lower_mark_eV": -13.8, "upper_mark_eV": -13.0}, "Pd 4d": {"electrons_per_atom": 9.3, "centre_eV": -3.96, "lower_mark_eV": -5.8, "upper_mark_eV": -2.5}, "Si 3p": {"electrons_per_atom": 3.1, "centre_eV": -3.21, "lower_mark_eV": -6.8, "upper_mark_eV": -0.6}}, "states_at_the_fermi_level_per_eV_per_atom": 0.34, "mean_states_per_eV_per_atom_in_ranges_from_the_fermi_level": {"−1.5 to 0 eV": 0.42, "−0.3 to 0 eV": 0.34, "0 to 0.3 eV": 0.33, "0 to 1.5 eV": 0.39}, "shares_at_the_fermi_level_percent": {"Si 3p": 42, "Ba 5d": 26, "Pd 4d": 20, "the rest": 12}, "states_at_the_fermi_level_per_eV_per_atom_of_its_element": {"Ba 5d": 0.44, "Pd 4d": 0.17, "Si 3p": 0.36}}, "structure": {"cell": {"a": 10.726, "b": 6.855, "c": 7.827, "beta": 131.24}, "sites": [["Ba", "4e", 0, 0.1213, 0.25], ["Pd", "8f", 0.1195, 0.4057, 0.7056], ["Si", "8f", 0.1748, 0.3339, 0.0562]], "relaxed_in": "r²SCAN", "starting_structure": "a guess, made by putting other elements into another crystal's structure, and relaxing or resizing it with learned potentials"}, "ground_state": {"method": "r²SCAN", "program": "our DFT code", "energy_above_hull_meV_per_atom": 0, "magnetic_order": "none"}, "notes_on_the_results": {"notes": ["Within 1.5 eV of the Fermi level the density of states, per eV and atom and averaged over about 0.1 eV, is highest (0.55) at +0.80 eV. It stays above half of that from +0.53 to +1.38 eV. Within 1.5 eV of the Fermi level it is lowest (0.19) at the upper end of that range."]}, "run_times": {"this_property": ["Our DFT code, r²SCAN single point with density of states, 2 runs (10 atoms, 7×7×7 k-mesh, 13×13×13 k-mesh for the density of states): 48 to 73 s each on 16 vCPUs (AMD EPYC).", "Of these, the runs added for the analysis of the shells (methods run: r²SCAN) used 19 vCPU-minutes.", "Of these, the runs added for the analysis of the Fermi level (methods run: r²SCAN) used 13 vCPU-minutes.", "A calculation may also rest on runs that weren't added for it."]}}